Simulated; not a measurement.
{"property": "nucleation of a metal on a surface: a small cluster, flat against heaped", "metal": "Zn", "atoms": 3, "substrate": "Cu(100)", "series": ["Zn clusters on Cu(100), by the number of atoms", "Clusters of 3 atoms on Cu(100), by the metal", "Clusters of 3 Zn atoms, by the substrate"], "slab": "The slab was cut from the bulk crystal, and its lowest 32 atoms are held. Its cell has 80 atoms.", "method": "Plane-wave PAW DFT, with a dipole correction, a 3×3 k-mesh and 0.15 eV of Gaussian smearing, from which the energies are extrapolated to none. r²SCAN+rVV10 (cutoff 450 eV) chose the structures. RPBE (420 eV) and PBEsol (420 eV) relaxed those again wherever they give a value, with no wider search. Each of these has its own lattice constant. In the DFT code each final energy had a search for lower electronic states with collinear spins, which doesn't try every magnetic order. There is no spin–orbit, zero-point or thermal term, and no vibrations were calculated. The free atom is in each method's lowest state, which needn't be the real atom's.", "search": "The learned potentials PET-MAD-S v1.6.0 and PET-OMat-S v1.0.0 (with D3) relaxed 200 random, grown and altered starts, and any that split or came within 4.3 Å of its periodic image was dropped. r²SCAN+rVV10 at 450 eV on a 2×2 k-mesh shifted off Γ began to relax 10 of their low structures, and went on with 5, of which 3 had the full settings. A potential also chose some of the relaxations' steps, but every structure here ends on DFT's own forces (at most 0.06 eV/Å, or 0.08 in the other relaxed methods).", "definitions": "A cluster is heaped if an atom sits on top of others, or stands over 1.2 Å above one and clearly further from the slab, so an upright one counts. Any other is called flat, and can be tilted, puckered or even three-dimensional. Either may be a saddle. One under which a bond of the slab has parted counts apart, as reacted. Reactions, alloying and defects weren't searched for. But for their difference, the energies are of the lower of flat and heaped, and a positive binding is a gain.", "known_errors": "This method missed our own marks against measurements. In r²SCAN+rVV10, dimers' binding on metals had a median error of 47% (0.09 eV; always guessing the measured median gives 34%), too strong in 6 of 14, with the right sign in 10 of 11 changes over 0.1 eV. Lone atoms' binding, nearly all on metals, had a median error of 26% (0.53 eV; always guessing the measured median gives 15%), too strong in 21 of 26, with the right sign in 48 of 62 changes over 0.1 eV. Whether the flat cluster of six is the lower gave the observed wetting in 50 of 59 pairs, and wrongly said 'wets' in 9 and 'does not wet' in 0, while guessing that metals alone are wetted gets 50. No nitride, silica or passivated face was among these. A search of twice the effort from another seed, on 25 random pairs of this sort, ended over 0.1 eV lower for 8 of 129 structures and as much higher for 1 (by at most 1.2 eV, or 11% of that one's binding against free atoms). It found 6 forms that the first hadn't, and missed 3. With a denser mesh (and a metal one layer thicker) or a wider sheet, the binding per atom of 12 clusters of four against free atoms moved by at most 0.09 eV (2%). Heaped less flat moved by at most 0.11 eV (10% of its mean size), but for one case whose new search missed the lowest heap, by 2.0 eV.", "energies_eV": {"heaped less flat, for the whole cluster (positive if flat is lower)": {"r²SCAN+rVV10": 1.29, "RPBE": 0.74, "PBEsol": 1.21}, "binding per atom, against lone adatoms": {"r²SCAN+rVV10": 0.11, "RPBE": 0.06, "PBEsol": 0.1}, "binding of the last atom, against a lone adatom": {"r²SCAN+rVV10": 0.18, "RPBE": 0.09, "PBEsol": 0.16}, "energy per atom over the bulk metal": {"r²SCAN+rVV10": -0.15, "RPBE": -0.16, "PBEsol": -0.15}, "binding per atom, against free atoms": {"r²SCAN+rVV10": 1.84, "RPBE": 0.9, "PBEsol": 1.73}}, "agreement_on_the_sign": {"heaped less flat, for the whole cluster (positive if flat is lower)": "all 3 methods agree", "binding per atom, against lone adatoms": "all 3 methods agree"}, "structures_in_r²SCAN+rVV10": {"surface_cell_ang": [[10.07, 0.0], [0.0, 10.07]], "flat": {"shape": "a line", "raised_atoms": 0, "distances_between_neighbours_ang": [2.54, 2.54], "each_atom's_nearest_in_the_slab_ang": ["Cu 2.43, Cu 2.43, Cu 2.46, Cu 2.46", "Cu 2.49, Cu 2.49, Cu 2.49, Cu 2.49", "Cu 2.43, Cu 2.43, Cu 2.46, Cu 2.46"], "heights_over_the_clean_slab's_highest_atom_but_H_ang": [1.68, 1.73, 1.68], "largest_move_of_a_slab_atom_but_H_ang": 0.08, "bader_charge_e": 0.36, "atoms'_Hirshfeld_moments_muB": [0.0, 0.0, 0.0], "moment_of_the_cell_muB": 0.0, "work_function_eV": 4.33, "binding_within_the_cluster_lifted_off_and_frozen_eV": 0.06, "binding_of_that_frozen_cluster_to_the_slab_eV": 5.44, "distance_to_its_periodic_image_ang": 5.0, "atoms_from_its_middle_ang": ["Zn 2.54 0.00 -0.02", "Zn 0.00 0.00 0.03", "Zn -2.54 0.00 -0.02"], "nearest_slab_atoms_ang": ["Cu -3.81 1.27 -1.67", "Cu 3.81 1.27 -1.67", "Cu 3.81 -1.27 -1.67", "Cu -3.81 -1.27 -1.67", "Cu -1.27 1.33 -1.65", "Cu -1.27 -1.33 -1.65", "Cu 1.27 1.33 -1.65", "Cu 1.27 -1.33 -1.65"]}, "heaped": {"shape": "planar", "raised_atoms": 1, "distances_between_neighbours_ang": [2.56, 2.56, 2.68], "each_atom's_nearest_in_the_slab_ang": ["Cu 3.99", "Cu 2.42, Cu 2.43, Cu 2.50, Cu 2.51", "Cu 2.42, Cu 2.43, Cu 2.50, Cu 2.51"], "heights_over_the_clean_slab's_highest_atom_but_H_ang": [3.87, 1.7, 1.7], "largest_move_of_a_slab_atom_but_H_ang": 0.07, "bader_charge_e": 0.27, "atoms'_Hirshfeld_moments_muB": [0.0, 0.0, 0.0], "moment_of_the_cell_muB": 0.0, "work_function_eV": 4.16, "binding_within_the_cluster_lifted_off_and_frozen_eV": 0.43, "binding_of_that_frozen_cluster_to_the_slab_eV": 3.78, "distance_to_its_periodic_image_ang": 7.4, "atoms_from_its_middle_ang": ["Zn -0.14 0.00 1.45", "Zn 0.07 1.34 -0.72", "Zn 0.07 -1.34 -0.72"], "nearest_slab_atoms_ang": ["Cu 1.34 2.55 -2.39", "Cu 1.34 -2.55 -2.39", "Cu -1.21 -2.55 -2.39", "Cu -1.21 2.55 -2.39", "Cu 1.38 0.00 -2.38", "Cu -1.25 0.00 -2.39"]}}, "lone_adatom": {"binding_against_the_free_atom_eV": {"r²SCAN+rVV10": 1.72, "RPBE": 0.84, "PBEsol": 1.63}, "in_r²SCAN+rVV10": {"each_atom's_nearest_in_the_slab_ang": ["Cu 2.45, Cu 2.45, Cu 2.45, Cu 2.45"], "heights_over_the_clean_slab's_highest_atom_but_H_ang": [1.69], "largest_move_of_a_slab_atom_but_H_ang": 0.05, "bader_charge_e": 0.13, "atoms'_Hirshfeld_moments_muB": [0.0], "moment_of_the_cell_muB": 0.0, "work_function_eV": 4.48}}, "free_atom's_unpaired_electrons": {"r²SCAN+rVV10": 0.0, "RPBE": 0.0, "PBEsol": 0.0}, "bulk_metal_cohesive_energy_eV": {"r²SCAN+rVV10": 1.69, "RPBE": 0.74, "PBEsol": 1.58}, "clean_slab_in_r²SCAN+rVV10": {"work_function_eV": 4.6}, "other_runs": "Those of the lone adatom, the clean slab and the other references are in this pair's record of two atoms, and each smaller cluster's in its own.", "run_times": ["search for a cluster's structures on the learned potential PET-MAD-S v1.6.0 (83 atoms): 522 s on 8 vCPUs (AMD EPYC).", "search for a cluster's structures on the learned potential PET-OMat-S v1.0.0 (83 atoms): 159 s on 8 vCPUs (AMD EPYC).", "r²SCAN+rVV10 points of a first look at a cluster (first steps chosen on PET-MAD-S v1.6.0, corrected to them), in the DFT code, 3 runs (83 atoms): 17 to 19 s each on one H100.", "r²SCAN+rVV10 points of a first look at a cluster (first steps chosen on PET-OMat-S v1.0.0, corrected to them), in the DFT code, 7 runs (83 atoms): 16 to 33 s each on one H100.", "r²SCAN+rVV10 points that relax a cluster (first steps chosen on PET-OMat-S v1.0.0, corrected to them), in the DFT code (83 atoms): 79 s on one H100.", "r²SCAN+rVV10 points that relax a cluster, with the search for lower states (first steps chosen on PET-MAD-S v1.6.0, corrected to them), in the DFT code, 2 runs (83 atoms): 40 s each on one H100.", "r²SCAN+rVV10 points that relax a cluster, with the search for lower states (first steps chosen on PET-OMat-S v1.0.0, corrected to them), in the DFT code (83 atoms): 35 s on one H100.", "RPBE points that relax a cluster, with the search for lower states (first steps chosen on PET-OMat-S v1.0.0, corrected to them), in the DFT code (83 atoms): 33 s on one H100.", "PBEsol points that relax a cluster, with the search for lower states (first steps chosen on PET-OMat-S v1.0.0, corrected to them), in the DFT code (83 atoms): 24 s on one H100.", "r²SCAN+rVV10 single points of a cluster lifted off its slab, with the search for lower states, in the DFT code, 2 runs (3 atoms): 9 to 13 s each on one H100.", "RPBE points that relax a cluster, with the search for lower states (first steps chosen on PET-MAD-S v1.6.0, corrected to them), in the DFT code (83 atoms): 29 s on one H100.", "PBEsol points that relax a cluster, with the search for lower states (first steps chosen on PET-MAD-S v1.6.0, corrected to them), in the DFT code (83 atoms): 44 s on one H100."]}